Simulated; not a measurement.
{"formula": "TlIrF6", "space_group": "R-3", "property": "effective masses", "method": {"name": "r²SCAN without spin–orbit coupling or phonons, as the bare bands' conductivity masses, averaged over each edge's carriers at 300 K", "program": "The DFT code and BoltzTraP2 26.3.1"}, "notes": ["A carrier's mass is the harmonic mean over directions.", "The distance to the next band is the least at one k-point, among the states within 0.1 eV of the edge.", "The masses are averaged over magnetic domains.", "A density-of-states mass is that of one band with both spins which would hold as many carriers.", "Spin–orbit coupling on its heavy atoms can change the masses markedly.", "The moments are held in their order, which a real crystal may have lost at 300 K. Another order, even of nearly the same energy, can halve or double a heavy mass.", "Coordinates of k are in the reciprocal axes of the conventional cell.", "The remaining notes are on the crystal's structure and ground state.", "The magnetic orders were compared without spin–orbit coupling, which is strong on Ir, and can change which is lowest.", "r²SCAN can choose the wrong magnetic order, or give one to a crystal that really has none."], "caution": "Some of these results are doubtful; see the notes after them.", "structure": {"cell": {"a": 7.556, "c": 7.565}, "sites": [["Tl", "3a", 0, 0, 0], ["Ir", "3b", 0, 0, 0.5], ["F", "18f", 0.0557, 0.2228, 0.6497]], "relaxed_in": "r²SCAN", "starting_structure": "a guess, made by putting other elements into another crystal's structure, and relaxing or resizing it with learned potentials"}, "values": {"electron_mass_mₑ": 3.7, "electron_masses_by_direction_mₑ": {"in the ab plane": 8.1, "along c": 1.8}, "electron_density_of_states_mass_mₑ": 3.2, "effective_density_of_conduction_states_at_300_K_per_cm3": 1.5e+20, "conduction_bottom_at": "zone-boundary point k = (0, 1, 0.5)", "distance_to_the_next_conduction_band_of_its_spin_eV": 0.08, "distance_to_the_conduction_bottom_of_the_other_spin_eV": 2.77, "hole_mass_mₑ": 8.8, "hole_masses_by_direction_mₑ": {"in the ab plane": 9.6, "along c": 7.6}, "hole_density_of_states_mass_mₑ": 7.0, "effective_density_of_valence_states_at_300_K_per_cm3": 4.6e+20, "valence_top_at": "near k = (0.04, 0.69, 0.15)", "distance_to_the_next_valence_band_of_its_spin_eV": 1.23, "distance_to_the_valence_top_of_the_other_spin_eV": 0.32}, "ground_state": {"method": "r²SCAN", "program": "dft", "energy_above_hull_meV_per_atom": 0, "magnetic_order": "ferromagnetic", "kind_of_order_is_decided_in_this_method": false}, "notes_on_the_results": {"notes": ["The gap of these bands, 0.23 eV, is well under HSE06's, 1.59, so their edges may be other states than the real ones, or have other shapes.", "The remaining notes are on the crystal's structure and ground state.", "Learned potentials relaxed some other structures of this formula and put them higher, and DFT didn't calculate them, so one may still be lower.", "The magnetic order is undecided, since the lowest states are too close to rank with confidence.", "A distortion to a lower symmetry strains the crystal by up to 2.0% and shifts atoms by up to 0.05 Å, which is averaged out in the structure that is given.", "Without a U, the gap in r²SCAN of a compound with moments on an open d shell can be several times too narrow."], "on_the_method": {"known_error": "We have no test on magnets or on bands as narrow as its electrons' and holes', whose masses depend strongly on the functional, and whose real carriers often hop as small polarons."}}, "run_times": {"this_property": ["r²SCAN single point with band energies, 6 runs (8 atoms, 320 k-points, spin-polarised): from 22 s (bands at 1 k-point) to 40 s (bands at 320 k-points) on 16 vCPUs (Intel Xeon), summing to 3.0 min.", "BoltzTraP2, band interpolation and Boltzmann transport (8 atoms, 4 bands, 626 irreducible k-points): 14 s on 4 vCPUs (AMD EPYC).", "Together these used 50 vCPU-minutes."]}}